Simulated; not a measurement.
{"series": "Thermal ALD from [RhCl(PF3)2]2 and HCOOH", "what_changes": "the film or its face", "about": "These values are gathered from the members' own records, and the series may have further members that aren't given here. A pair of members is compared in the methods that have both. The methods disagree on it if two put it in opposite orders, each by more than any stated margin, and it's otherwise too close to tell if one is within that margin. Signs are counted likewise. A percentage is null where the mean size is within the margin. Agreement between methods doesn't show that they're right.", "quantities": [{"quantity": "the lowest temperature at which the film grows, limited or not, in K", "methods_and_checks": ["Our own mean-field simulations of thermal ALD on one face of the film, every 25 °C from 50 to 650 °C, with rate constants from plane-wave DFT: rev-vdW-DF2's structures and vibrations, and each functional's single points. Doses are 10 Pa of the precursor for 2 s and 100 Pa of each co-reactant for 10 s. optB88-vdW is close kin to rev-vdW-DF2, and RPBE has no dispersion, which can give a molecule a false barrier to landing. The model has only the film's own surface and buries free carbon only where a quantity says so, so it can miss the decomposition that ends a real window. It assumes that by-products never return, so that an uphill cycle can run, that a dose of Si or B limits itself, and that just one layer of a compound film can react in a cycle, and mixes freely. It also assumes that H and a co-reactant's own species don't crowd the precursor's, though in DFT's layers they do. Many windows rest on that, so a note gives rev-vdW-DF2's value with shared crowding where it differs. Each cycle has its own list of steps, whose choice can change a carbon-bearing precursor's growth hundreds of times, and decide whether there is any. A full layer can jam, since a step's products need their whole size in it, which can give a false lack of growth. Growth can be very sensitive to those sizes: making one residue 7% smaller cut one cycle's a hundredfold, and giving fragments that differ only in H their own sizes, in place of one, moved some onsets by over 200 K, in several functionals alike. Growth counts as the film's where it's near its composition, the precursor doesn't go on depositing with its residues, and no one foreign solid stays favoured, with over one atom a nm² of its foreign elements on the face, through all the doses (in unlimited growth, the precursor's) of the last cycle, or of most of the last ones where they swing. One usually is after some dose, so a real film may be impure. Growth doesn't count as self-limited where a longer dose of the precursor, or of a co-reactant with Al or Zn, was found to raise the deposit steeply, to several layers. All four functionals put every checked deposition from a halide, a carbonyl or RuO4 too far uphill, by about half of its enthalpy's mean size, so a lack of growth, or etching, may be false even where they agree. This model missed our pass mark against published processes (70% of each outcome right, and temperatures within 50 K, better than guessing their median and 75% in order). So did an earlier version, whose cases guided its changes. It ran at its own doses, on flat faces, and is fitted to no case, but wasn't built blind to any. Growth counted, self-limited or not, at any temperature that the paper tried, unless one foreign solid stayed favoured. The figures are rev-vdW-DF2's. Its new cases are too few for a pass. Of 6 processes that grew the metal, it grew it in 3, but all of those are just old cases with one more dose. In 6 that grew an oxide or a nitride, it grew no metal, but nothing else either. For 7 precursors, its temperatures of decomposition were a mean 219 K from the published ones (42% of the absolute temperature; +162 K with its sign), or 120 K (23%; +40 K) if their carbon can become graphite, against 85 K for guessing their median. Many of the published ones are only upper bounds, and one is disputed. On the old cases, which are no test of the changes, it grew the metal in 19 of the 24 that did (RPBE in 4, and rev-vdW-DF2 in 2 if every adsorbate crowds every other), and wrongly in 3 of the 11 that didn't. It was off by 78 K (16%; +58 K) in 18 lowest reported temperatures of growth, against 47 K for guessing, and by 267 K (50%; +255 K) in 8 of decomposition, or 126 K (24%; +37 K) with graphite, against 86 K. Temperatures outside 50 to 650 °C count as those ends, and without graphite 9 of the 15 precursors didn't decompose below 650 °C. Most of the processes that grew the metal burn the ligands of Ru, Rh or Ir, and none confirms the model's growth from a chloride, or of a silicide or an aluminide. The model also missed our pass mark on published processes for Co, Cu, Ni, Pt, W and four nitrides, with no silicide or aluminide among them. They were listed beforehand, but the model was then changed after runs on closely related cycles, and a few weren't calculated. In rev-vdW-DF2 it grew the metal in 13 of 15 that did (7 if every adsorbate crowds every other, and 4 in RPBE), though two of those were only a Cu precursor's own decomposition. The count stayed at 13 until more of nitrogen's steps were added, which made it 14, but that came after these results had been seen, so the gain is no test. It grew the metal in just 2 of 12 more that had been set aside as poorer tests. It grew a conducting nitride in 2 of 10 that did, and only from 450 °C. Of 28 that gave an oxide, another nitride or nothing, it wrongly grew the conductor in 11 (4 with that crowding), and nothing in 14. With O₂ or O₃ as the only co-reactant, all 12 processes of Co, Cu, Ni and W really gave oxides, but it gave the metal in 7. It was off by a mean 122 K (23% of the absolute temperature; +89 K with its sign) in 11 lowest reported temperatures of growth, most of all on the nitrides, against 79 K for guessing their median. In 11 temperatures of decomposition, many only bounds and none on Cu or Ni, it was off by 264 K (51%; +264 K), or 135 K (26%; +84 K) with graphite, against 66 K. Those figures count as 650 °C the 2 that didn't grow below that, and the 7 that didn't decompose (1 with graphite)."], "members": [{"member": "Rh(100)", "note": "With shared crowding, 448 K.", "rev-vdW-DF2": 373.0, "r²SCAN+rVV10": 398.0, "optB88-vdW": 373.0, "RPBE": 523.0}, {"member": "Rh(111)", "note": "With shared crowding, 498 K. RhCl3 (which is assumed to be as volatile as RhI3) leaves as fast as its vapour pressure in the model allows at 550 to 625 °C in r²SCAN+rVV10; 525 °C in optB88-vdW. That rate is an upper bound, and the pressure can be several powers of ten off, so any etching, onset or end of growth there is unsure.", "rev-vdW-DF2": 398.0, "r²SCAN+rVV10": 448.0, "optB88-vdW": 398.0, "RPBE": 548.0}, {"member": "Rh(211)", "note": "Perhaps lower in r²SCAN+rVV10. With shared crowding, 573 K. In the model all sites are alike, and each fragment and top has the best place that was found, so on this face every site can act as the step's edge, and the terraces have no paths of their own. RhCl3 (which is assumed to be as volatile as RhI3) leaves as fast as its vapour pressure in the model allows at 550 to 625 °C in r²SCAN+rVV10; 525 to 550 °C in optB88-vdW. That rate is an upper bound, and the pressure can be several powers of ten off, so any etching, onset or end of growth there is unsure. At 150 °C in optB88-vdW; 250 to 325 °C in RPBE the face grows under a layer of RhCl3*, whose volatility is assumed and whose size is rough, so that growth may be false.", "rev-vdW-DF2": 348.0, "r²SCAN+rVV10": 323.0, "optB88-vdW": 348.0, "RPBE": 523.0}], "agreement": {"margin": 25.0, "all methods but RPBE": {"on_each_member's_sign": {"agree": 3, "disagree": 0}, "on_each_pair's_order": {"agree": 1, "disagree": 0, "too_close_to_tell": 2}}, "all methods": {"on_each_member's_sign": {"agree": 3, "disagree": 0}, "on_each_pair's_order": {"agree": 0, "disagree": 0, "too_close_to_tell": 3}}, "r²SCAN+rVV10 against rev-vdW-DF2": {"on_each_member's_sign": {"agree": 3, "disagree": 0}, "on_each_pair's_order": {"agree": 1, "disagree": 0, "too_close_to_tell": 2}, "mean_difference": 16.7, "mean_absolute_difference_as_percent_of_the_mean_size": 8.9, "mean_absolute_difference_in_changes_between_members_as_percent_of_their_mean_size": 150.0}, "optB88-vdW against rev-vdW-DF2": {"on_each_member's_sign": {"agree": 3, "disagree": 0}, "on_each_pair's_order": {"agree": 1, "disagree": 0, "too_close_to_tell": 2}, "mean_difference": 0.0, "mean_absolute_difference_as_percent_of_the_mean_size": 0.0, "mean_absolute_difference_in_changes_between_members_as_percent_of_their_mean_size": 0.0}, "RPBE against rev-vdW-DF2": {"on_each_member's_sign": {"agree": 3, "disagree": 0}, "on_each_pair's_order": {"agree": 0, "disagree": 0, "too_close_to_tell": 3}, "mean_difference": 158.0, "mean_absolute_difference_as_percent_of_the_mean_size": 42.4, "mean_absolute_difference_in_changes_between_members_as_percent_of_their_mean_size": 50.0}}}, {"quantity": "the lowest temperature at which the precursor by itself goes on depositing its metal, or a carbide, nitride, oxide or phosphide of it, in K", "methods_and_checks": ["Our own mean-field simulations of thermal ALD on one face of the film, every 25 °C from 50 to 650 °C, with rate constants from plane-wave DFT: rev-vdW-DF2's structures and vibrations, and each functional's single points. Doses are 10 Pa of the precursor for 2 s and 100 Pa of each co-reactant for 10 s. optB88-vdW is close kin to rev-vdW-DF2, and RPBE has no dispersion, which can give a molecule a false barrier to landing. The model has only the film's own surface and buries free carbon only where a quantity says so, so it can miss the decomposition that ends a real window. It assumes that by-products never return, so that an uphill cycle can run, that a dose of Si or B limits itself, and that just one layer of a compound film can react in a cycle, and mixes freely. It also assumes that H and a co-reactant's own species don't crowd the precursor's, though in DFT's layers they do. Many windows rest on that, so a note gives rev-vdW-DF2's value with shared crowding where it differs. Each cycle has its own list of steps, whose choice can change a carbon-bearing precursor's growth hundreds of times, and decide whether there is any. A full layer can jam, since a step's products need their whole size in it, which can give a false lack of growth. Growth can be very sensitive to those sizes: making one residue 7% smaller cut one cycle's a hundredfold, and giving fragments that differ only in H their own sizes, in place of one, moved some onsets by over 200 K, in several functionals alike. Growth counts as the film's where it's near its composition, the precursor doesn't go on depositing with its residues, and no one foreign solid stays favoured, with over one atom a nm² of its foreign elements on the face, through all the doses (in unlimited growth, the precursor's) of the last cycle, or of most of the last ones where they swing. One usually is after some dose, so a real film may be impure. Growth doesn't count as self-limited where a longer dose of the precursor, or of a co-reactant with Al or Zn, was found to raise the deposit steeply, to several layers. All four functionals put every checked deposition from a halide, a carbonyl or RuO4 too far uphill, by about half of its enthalpy's mean size, so a lack of growth, or etching, may be false even where they agree. This model missed our pass mark against published processes (70% of each outcome right, and temperatures within 50 K, better than guessing their median and 75% in order). So did an earlier version, whose cases guided its changes. It ran at its own doses, on flat faces, and is fitted to no case, but wasn't built blind to any. Growth counted, self-limited or not, at any temperature that the paper tried, unless one foreign solid stayed favoured. The figures are rev-vdW-DF2's. Its new cases are too few for a pass. Of 6 processes that grew the metal, it grew it in 3, but all of those are just old cases with one more dose. In 6 that grew an oxide or a nitride, it grew no metal, but nothing else either. For 7 precursors, its temperatures of decomposition were a mean 219 K from the published ones (42% of the absolute temperature; +162 K with its sign), or 120 K (23%; +40 K) if their carbon can become graphite, against 85 K for guessing their median. Many of the published ones are only upper bounds, and one is disputed. On the old cases, which are no test of the changes, it grew the metal in 19 of the 24 that did (RPBE in 4, and rev-vdW-DF2 in 2 if every adsorbate crowds every other), and wrongly in 3 of the 11 that didn't. It was off by 78 K (16%; +58 K) in 18 lowest reported temperatures of growth, against 47 K for guessing, and by 267 K (50%; +255 K) in 8 of decomposition, or 126 K (24%; +37 K) with graphite, against 86 K. Temperatures outside 50 to 650 °C count as those ends, and without graphite 9 of the 15 precursors didn't decompose below 650 °C. Most of the processes that grew the metal burn the ligands of Ru, Rh or Ir, and none confirms the model's growth from a chloride, or of a silicide or an aluminide. The model also missed our pass mark on published processes for Co, Cu, Ni, Pt, W and four nitrides, with no silicide or aluminide among them. They were listed beforehand, but the model was then changed after runs on closely related cycles, and a few weren't calculated. In rev-vdW-DF2 it grew the metal in 13 of 15 that did (7 if every adsorbate crowds every other, and 4 in RPBE), though two of those were only a Cu precursor's own decomposition. The count stayed at 13 until more of nitrogen's steps were added, which made it 14, but that came after these results had been seen, so the gain is no test. It grew the metal in just 2 of 12 more that had been set aside as poorer tests. It grew a conducting nitride in 2 of 10 that did, and only from 450 °C. Of 28 that gave an oxide, another nitride or nothing, it wrongly grew the conductor in 11 (4 with that crowding), and nothing in 14. With O₂ or O₃ as the only co-reactant, all 12 processes of Co, Cu, Ni and W really gave oxides, but it gave the metal in 7. It was off by a mean 122 K (23% of the absolute temperature; +89 K with its sign) in 11 lowest reported temperatures of growth, most of all on the nitrides, against 79 K for guessing their median. In 11 temperatures of decomposition, many only bounds and none on Cu or Ni, it was off by 264 K (51%; +264 K), or 135 K (26%; +84 K) with graphite, against 66 K. Those figures count as 650 °C the 2 that didn't grow below that, and the 7 that didn't decompose (1 with graphite)."], "members": [{"member": "Rh(100)", "rev-vdW-DF2": 623.0, "r²SCAN+rVV10": 698.0, "optB88-vdW": 648.0, "RPBE": 598.0}, {"member": "Rh(111)", "note": "RhCl3 (which is assumed to be as volatile as RhI3) leaves as fast as its vapour pressure in the model allows at 550 to 625 °C in r²SCAN+rVV10; 525 °C in optB88-vdW. That rate is an upper bound, and the pressure can be several powers of ten off, so any etching, onset or end of growth there is unsure.", "rev-vdW-DF2": 648.0, "r²SCAN+rVV10": 698.0, "optB88-vdW": 623.0, "RPBE": 548.0}, {"member": "Rh(211)", "note": "In the model all sites are alike, and each fragment and top has the best place that was found, so on this face every site can act as the step's edge, and the terraces have no paths of their own. RhCl3 (which is assumed to be as volatile as RhI3) leaves as fast as its vapour pressure in the model allows at 550 to 625 °C in r²SCAN+rVV10; 525 to 550 °C in optB88-vdW. That rate is an upper bound, and the pressure can be several powers of ten off, so any etching, onset or end of growth there is unsure.", "rev-vdW-DF2": 573.0, "r²SCAN+rVV10": 648.0, "optB88-vdW": 573.0, "RPBE": 523.0}], "agreement": {"margin": 25.0, "all methods but RPBE": {"on_each_member's_sign": {"agree": 3, "disagree": 0}, "on_each_pair's_order": {"agree": 2, "disagree": 0, "too_close_to_tell": 1}}, "all methods": {"on_each_member's_sign": {"agree": 3, "disagree": 0}, "on_each_pair's_order": {"agree": 1, "disagree": 0, "too_close_to_tell": 2}}, "r²SCAN+rVV10 against rev-vdW-DF2": {"on_each_member's_sign": {"agree": 3, "disagree": 0}, "on_each_pair's_order": {"agree": 2, "disagree": 0, "too_close_to_tell": 1}, "mean_difference": 66.7, "mean_absolute_difference_as_percent_of_the_mean_size": 10.8, "mean_absolute_difference_in_changes_between_members_as_percent_of_their_mean_size": 33.3}, "optB88-vdW against rev-vdW-DF2": {"on_each_member's_sign": {"agree": 3, "disagree": 0}, "on_each_pair's_order": {"agree": 2, "disagree": 0, "too_close_to_tell": 1}, "mean_difference": 0.0, "mean_absolute_difference_as_percent_of_the_mean_size": 2.7, "mean_absolute_difference_in_changes_between_members_as_percent_of_their_mean_size": 66.7}, "RPBE against rev-vdW-DF2": {"on_each_member's_sign": {"agree": 3, "disagree": 0}, "on_each_pair's_order": {"agree": 1, "disagree": 0, "too_close_to_tell": 2}, "mean_difference": -58.3, "mean_absolute_difference_as_percent_of_the_mean_size": 9.5, "mean_absolute_difference_in_changes_between_members_as_percent_of_their_mean_size": 100.0}}}, {"quantity": "the width of the film's window of self-limited growth up to 400 °C, in K (25 for each temperature in it)", "methods_and_checks": ["Our own mean-field simulations of thermal ALD on one face of the film, every 25 °C from 50 to 650 °C, with rate constants from plane-wave DFT: rev-vdW-DF2's structures and vibrations, and each functional's single points. Doses are 10 Pa of the precursor for 2 s and 100 Pa of each co-reactant for 10 s. optB88-vdW is close kin to rev-vdW-DF2, and RPBE has no dispersion, which can give a molecule a false barrier to landing. The model has only the film's own surface and buries free carbon only where a quantity says so, so it can miss the decomposition that ends a real window. It assumes that by-products never return, so that an uphill cycle can run, that a dose of Si or B limits itself, and that just one layer of a compound film can react in a cycle, and mixes freely. It also assumes that H and a co-reactant's own species don't crowd the precursor's, though in DFT's layers they do. Many windows rest on that, so a note gives rev-vdW-DF2's value with shared crowding where it differs. Each cycle has its own list of steps, whose choice can change a carbon-bearing precursor's growth hundreds of times, and decide whether there is any. A full layer can jam, since a step's products need their whole size in it, which can give a false lack of growth. Growth can be very sensitive to those sizes: making one residue 7% smaller cut one cycle's a hundredfold, and giving fragments that differ only in H their own sizes, in place of one, moved some onsets by over 200 K, in several functionals alike. Growth counts as the film's where it's near its composition, the precursor doesn't go on depositing with its residues, and no one foreign solid stays favoured, with over one atom a nm² of its foreign elements on the face, through all the doses (in unlimited growth, the precursor's) of the last cycle, or of most of the last ones where they swing. One usually is after some dose, so a real film may be impure. Growth doesn't count as self-limited where a longer dose of the precursor, or of a co-reactant with Al or Zn, was found to raise the deposit steeply, to several layers. All four functionals put every checked deposition from a halide, a carbonyl or RuO4 too far uphill, by about half of its enthalpy's mean size, so a lack of growth, or etching, may be false even where they agree. This model missed our pass mark against published processes (70% of each outcome right, and temperatures within 50 K, better than guessing their median and 75% in order). So did an earlier version, whose cases guided its changes. It ran at its own doses, on flat faces, and is fitted to no case, but wasn't built blind to any. Growth counted, self-limited or not, at any temperature that the paper tried, unless one foreign solid stayed favoured. The figures are rev-vdW-DF2's. Its new cases are too few for a pass. Of 6 processes that grew the metal, it grew it in 3, but all of those are just old cases with one more dose. In 6 that grew an oxide or a nitride, it grew no metal, but nothing else either. For 7 precursors, its temperatures of decomposition were a mean 219 K from the published ones (42% of the absolute temperature; +162 K with its sign), or 120 K (23%; +40 K) if their carbon can become graphite, against 85 K for guessing their median. Many of the published ones are only upper bounds, and one is disputed. On the old cases, which are no test of the changes, it grew the metal in 19 of the 24 that did (RPBE in 4, and rev-vdW-DF2 in 2 if every adsorbate crowds every other), and wrongly in 3 of the 11 that didn't. It was off by 78 K (16%; +58 K) in 18 lowest reported temperatures of growth, against 47 K for guessing, and by 267 K (50%; +255 K) in 8 of decomposition, or 126 K (24%; +37 K) with graphite, against 86 K. Temperatures outside 50 to 650 °C count as those ends, and without graphite 9 of the 15 precursors didn't decompose below 650 °C. Most of the processes that grew the metal burn the ligands of Ru, Rh or Ir, and none confirms the model's growth from a chloride, or of a silicide or an aluminide. The model also missed our pass mark on published processes for Co, Cu, Ni, Pt, W and four nitrides, with no silicide or aluminide among them. They were listed beforehand, but the model was then changed after runs on closely related cycles, and a few weren't calculated. In rev-vdW-DF2 it grew the metal in 13 of 15 that did (7 if every adsorbate crowds every other, and 4 in RPBE), though two of those were only a Cu precursor's own decomposition. The count stayed at 13 until more of nitrogen's steps were added, which made it 14, but that came after these results had been seen, so the gain is no test. It grew the metal in just 2 of 12 more that had been set aside as poorer tests. It grew a conducting nitride in 2 of 10 that did, and only from 450 °C. Of 28 that gave an oxide, another nitride or nothing, it wrongly grew the conductor in 11 (4 with that crowding), and nothing in 14. With O₂ or O₃ as the only co-reactant, all 12 processes of Co, Cu, Ni and W really gave oxides, but it gave the metal in 7. It was off by a mean 122 K (23% of the absolute temperature; +89 K with its sign) in 11 lowest reported temperatures of growth, most of all on the nitrides, against 79 K for guessing their median. In 11 temperatures of decomposition, many only bounds and none on Cu or Ni, it was off by 264 K (51%; +264 K), or 135 K (26%; +84 K) with graphite, against 66 K. Those figures count as 650 °C the 2 that didn't grow below that, and the 7 that didn't decompose (1 with graphite)."], "members": [{"member": "Rh(100)", "note": "With shared crowding, 75 K.", "rev-vdW-DF2": 250.0, "r²SCAN+rVV10": 275.0, "optB88-vdW": 275.0}, {"member": "Rh(111)", "note": "With shared crowding, 75 K. RhCl3 (which is assumed to be as volatile as RhI3) leaves as fast as its vapour pressure in the model allows at 550 to 625 °C in r²SCAN+rVV10; 525 °C in optB88-vdW. That rate is an upper bound, and the pressure can be several powers of ten off, so any etching, onset or end of growth there is unsure.", "rev-vdW-DF2": 150.0, "r²SCAN+rVV10": 150.0, "optB88-vdW": 150.0, "RPBE": 0.0}, {"member": "Rh(211)", "note": "With shared crowding, 0 K. In the model all sites are alike, and each fragment and top has the best place that was found, so on this face every site can act as the step's edge, and the terraces have no paths of their own. RhCl3 (which is assumed to be as volatile as RhI3) leaves as fast as its vapour pressure in the model allows at 550 to 625 °C in r²SCAN+rVV10; 525 to 550 °C in optB88-vdW. That rate is an upper bound, and the pressure can be several powers of ten off, so any etching, onset or end of growth there is unsure. At 150 °C in optB88-vdW; 250 to 325 °C in RPBE the face grows under a layer of RhCl3*, whose volatility is assumed and whose size is rough, so that growth may be false.", "rev-vdW-DF2": 250.0, "r²SCAN+rVV10": 300.0, "optB88-vdW": 225.0, "RPBE": 0.0}]}]}